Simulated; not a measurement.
{"material": "Fd-3m Si(110) on Pnma Ca₃SiO(100)", "family": "junctions of semiconductors and insulators", "design": {"substrate": "Ca3SiO", "film": "Si", "fit": 1}, "method": "One abrupt interface between two stoichiometric slabs in vacuum, at 0 K, with the film strained to the substrate. Indices are on the axes of each space group's standard setting. Each crystal was relaxed beforehand in r²SCAN+rVV10 in VASP. The learned potential PET-MAD ranked its faces and endings, and with D3 chose the arrangement, and but for magnetic metals and some other magnets set the film's thinning and inner displacements and each slab's far face, which DFT holds as they are. r²SCAN+rVV10 in our DFT code (PAW, 480 eV, dipole correction) relaxed up to 6 Å on each side of the interface, and the same atoms of each slab alone, for up to three pairs of endings. The values are those of the pair with the highest work of separation less the cost of its two cuts, which is the potential's less what the bare slabs gain in DFT. Band edges are those of the unstrained bulk crystals in HSE06, plus any spin–orbit shift from r²SCAN in VASP, lined up by the atoms' potentials in each slab's middle, and followed to the interface along any field there.", "check_against_measurements": {"summary": "The valence offsets were compared with published measurements on 103 pairs, whatever face was measured, and the conduction offsets on 40, many of them derived from measured gaps. They were 0.91 and 0.93 eV off (root mean square). Half of the valence offsets were within 0.38 eV, but 19 missed by over 1 eV, and the worst by 3.9 eV. Sorted afterwards, those with a face that is said to be made neutral by a partly filled plane, or with a warning of a field, did no better than predicting no change, and those with a gap of over 6 eV were about 1.2 eV off. The work and the dipole are unchecked. About a fifth of the library was added after this comparison: most of its magnets, ordered alloys and semimetals, every crystal of over 24 atoms, and those with Pr, Nd or a noble gas.", "properties": {"valence offset": {"bar": "missed, with a mean error in a change of 0.92 eV, against a bar of 0.35 and 1.76 for predicting no change", "least_change_taken_as_resolved": "0.95 eV"}, "conduction offset": {"bar": "missed, with a mean error in a change of 0.70 eV, against a bar of 0.35 and 1.42 for predicting no change", "least_change_taken_as_resolved": "0.95 eV"}}}, "known_limit": "Our DFT code often warns that a k-mesh, which is shifted off Γ, lacks the crystal's symmetry. For 107 bulk crystals with that warning, the HSE06 gaps were within 0.1 eV of VASP's. Its effect on the slabs is untested.", "warnings": ["Nothing tests how far the two crystals would react in time, or whether this interface could be grown. Other faces, endings or oxygen contents can give very different values."], "caution": "Some of these results are doubtful; see the notes after them.", "substrate": {"formula": "Ca3SiO", "space_group": "Pnma", "lattice_lengths_A": [6.632, 9.374, 6.652], "face": "(100)", "cells_in_the_ending": 1, "outer_planes_before_relaxing": "Ca₂, Ca₂Si₂O₂ at 1.6 Å (the cut goes through a plane of Ca₄, and leaves it partly filled, with Ca₂)", "on_the_relaxed_bare_face": "each element's outermost atom lies at a depth of 0.0 Å for Ca, 1.2 Å for O and 1.4 Å for Si", "hse06_gap_eV": 0.55, "r2scan_rvv10_gap_without_spin_orbit_coupling_eV": 0.27, "spin_orbit_coupling_included": false, "bare_ionisation_energy_eV": 1.94, "bare_electron_affinity_eV": 1.39}, "film": {"formula": "Si", "space_group": "Fd-3m", "lattice_lengths_A": [5.431, 5.431, 5.431], "face": "(110)", "cells_in_the_ending": 1, "outer_planes_before_relaxing": "Si₂, Si₂ at 1.9 Å", "note": "The lattice lengths are the unstrained crystal's, and the bare levels the strained film's.", "hse06_gap_eV": 1.12, "r2scan_rvv10_gap_without_spin_orbit_coupling_eV": 0.72, "spin_orbit_coupling_included": false, "bare_ionisation_energy_eV": 5.5, "bare_electron_affinity_eV": 4.38}, "fit": "3 cells of Si(110) on 1 of Ca₃SiO(100), with [1-1-2] along [001], in 62.4 Å² and 148 atoms; the film is strained by +0.0% and −0.3% in the plane and +0.2% along its normal", "values": {"valence_offset_eV": -0.78, "conduction_offset_eV": -0.21, "work_of_separation_J_per_m2": 1.93, "shortest_distance_across_A": 2.23, "interface_dipole_eV": 2.78, "alignment": "staggered (type II), with the lower conduction edge in Si and the higher valence edge in Ca₃SiO"}, "standard_errors": {}, "definitions": {"valence_offset_eV": "The film's valence edge less the substrate's.", "conduction_offset_eV": "The film's conduction edge less the substrate's.", "work_of_separation_J_per_m2": "The energy to part the interface into two relaxed slabs, with the film still strained.", "shortest_distance_across_A": "The shortest distance between an atom of the substrate and one of the film.", "interface_dipole_eV": "How far joining raises the film's levels against the substrate's, from where a common vacuum level puts them."}, "search": ["the learned potential PET-MAD, with D3's dispersion, relaxed 32 placings of 3 pairs of endings, and has a work of separation of 1.96 J/m² for this one", "Ca₃SiO ends, before relaxing and in one cell of its face, in Ca₂, Ca₂Si₂O₂ at 1.6 Å (the cut goes through a plane of Ca₄, and leaves it partly filled, with Ca₂)", "Si ends, before relaxing and in one cell of its face, in Si₂, Si₂ at 1.9 Å", "the far face of Si, away from the interface, is capped with hydrogen, which the count of atoms includes"], "other_endings": ["in the same DFT with Ca₃SiO ending in Ca₂, Ca₂Si₂O₂ at 1.7 Å (the cut goes through a plane of Ca₄, and leaves it partly filled, with Ca₂), which ranks 0.13 J/m² behind: valence offset −0.81 eV, conduction offset −0.25 eV, dipole +2.75 eV and work of separation 1.83 J/m², with a bare ionisation energy of 1.93 eV for Ca₃SiO and Si–Si nearest across (its joined cell's furthest atom, of Ca, moved 3.79 Å; less sure, for charge in r²SCAN's own bands, states deep in a bare slab's gap, a rearranged joined cell, a rearranged bare slab and the start of a reaction or of mixing)", "in the same DFT with Ca₃SiO ending in Ca₂, Ca₂Si₂O₂ at 1.7 Å (the cut goes through a plane of Ca₄, and leaves it partly filled, with Ca₂), which ranks 0.30 J/m² behind: valence offset −0.72 eV, conduction offset −0.16 eV, dipole +2.90 eV and work of separation 1.66 J/m², with a bare ionisation energy of 1.88 eV for Ca₃SiO and Si–Si nearest across (its joined cell's furthest atom, of Si, moved 1.01 Å; less sure, for states deep in a bare slab's gap)"], "bonding": "shortest distance across 2.23 Å (Si–Si, the film's atom first); contacts within 1.17 times their covalent radii and 0.7 Å of both atoms' shortest: Si–Si 3.2 per nm² at 2.23–2.51 Å, Si–Ca 12.8 per nm² at 2.97–3.23 Å", "structure": {"cell_A": [[6.652, 0.0, 0.0], [0.0, 9.374, 0.0], [0.0, 0.0, 60.48]], "symbols": "Ca Ca Si Ca O O Ca Si Ca Ca Ca Ca Si Ca O O Ca Si Ca Ca Ca Ca Si Ca O O Ca Si Ca Ca Ca Ca Si Ca O O Ca Si Ca Ca Ca Ca Si Ca O O Ca Si Ca Ca Ca Ca Si Ca O O Ca Si Ca Ca Ca Ca Si Ca O O Ca Si Ca Ca Si Si Si Si Si Si Si Si Si Si Si Si Si Si Si Si Si Si Si Si Si Si Si Si H H Si Si Si Si Si Si Si Si Si Si Si Si Si Si Si Si Si Si Si Si Si Si Si Si H H Si Si Si Si Si Si Si Si Si Si Si Si Si Si Si Si Si Si Si Si Si Si Si Si H H", "substrate_atoms": 70, "positions_from_the_learned_potential_A": [[5.48, 0.03, 7.13], [5.48, 4.66, 7.13], [6.5, 7.04, 8.52], [3.09, 2.35, 8.26], [3.5, 4.66, 8.34], [3.5, 0.02, 8.34], [3.34, 7.03, 8.37], [6.56, 2.34, 8.57], [1.52, 9.28, 9.79], [1.51, 4.78, 9.79], [4.82, 0.14, 10.22], [4.82, 4.54, 10.22], [3.28, 7.03, 11.66], [0.23, 2.34, 11.7], [6.65, 4.68, 11.69], [6.65, 0.0, 11.69], [6.48, 7.03, 11.67], [3.29, 2.34, 11.73], [1.71, 9.22, 13.27], [1.71, 4.84, 13.27], [5.03, 0.16, 13.36], [5.03, 4.53, 13.36], [0.0, 7.03, 14.96], [3.11, 2.34, 14.97], [3.33, 4.69, 14.98], [3.33, 0.0, 14.98], [3.54, 7.03, 14.98], [6.65, 2.34, 14.99], [1.62, 9.22, 16.59], [1.62, 4.84, 16.59], [4.95, 0.16, 16.68], [4.95, 4.53, 16.68], [3.32, 7.03, 18.28], [0.22, 2.34, 18.29], [0.0, 4.69, 18.29], [0.0, 0.0, 18.29], [6.43, 7.03, 18.3], [3.33, 2.34, 18.31], [1.71, 9.22, 19.91], [1.71, 4.84, 19.91], [5.03, 0.16, 19.99], [5.03, 4.53, 19.99], [0.0, 7.03, 21.59], [3.11, 2.34, 21.61], [3.33, 4.69, 21.61], [3.33, 0.0, 21.61], [3.54, 7.03, 21.61], [6.65, 2.34, 21.62], [1.62, 9.22, 23.22], [1.62, 4.84, 23.22], [4.95, 0.16, 23.31], [4.95, 4.53, 23.31], [3.33, 7.03, 24.86], [0.13, 2.33, 24.81], [6.64, 4.7, 24.89], [6.65, 9.37, 24.92], [6.48, 7.05, 24.98], [3.35, 2.34, 24.81], [1.82, 0.06, 26.51], [1.85, 4.61, 26.37], [5.13, 0.15, 26.83], [5.08, 4.55, 26.71], [0.07, 7.14, 28.2], [3.57, 2.37, 28.69], [3.24, 4.67, 28.04], [3.29, 9.35, 28.14], [3.58, 6.97, 28.08], [0.27, 2.43, 27.77], [1.98, 8.97, 30.01], [1.37, 4.9, 29.63], [2.7, 7.46, 52.13], [2.72, 0.42, 52.13], [6.03, 7.45, 50.22], [3.82, 6.67, 50.22], [2.71, 7.45, 48.3], [2.71, 0.42, 48.3], [6.03, 7.44, 46.39], [3.82, 6.67, 46.39], [2.71, 7.44, 44.46], [2.71, 0.42, 44.46], [6.03, 7.44, 42.54], [3.82, 6.67, 42.54], [2.71, 7.44, 40.61], [2.71, 0.42, 40.61], [6.03, 7.44, 38.69], [3.82, 6.67, 38.69], [2.71, 7.44, 36.76], [2.71, 0.42, 36.77], [6.06, 7.37, 34.72], [3.79, 6.72, 34.8], [2.67, 7.55, 32.84], [2.66, 0.67, 32.94], [5.88, 7.4, 30.56], [3.67, 6.51, 30.98], [3.41, 6.96, 53.35], [2.01, 0.93, 53.34], [4.92, 1.21, 52.13], [4.93, 3.55, 52.13], [1.6, 1.2, 50.22], [6.04, 0.42, 50.22], [4.93, 1.2, 48.3], [4.93, 3.54, 48.3], [1.6, 1.19, 46.39], [6.03, 0.42, 46.39], [4.92, 1.19, 44.46], [4.92, 3.54, 44.46], [1.6, 1.19, 42.54], [6.03, 0.42, 42.54], [4.92, 1.19, 40.61], [4.92, 3.54, 40.61], [1.6, 1.19, 38.69], [6.03, 0.42, 38.69], [4.92, 1.19, 36.76], [4.92, 3.54, 36.77], [1.56, 1.22, 34.9], [6.04, 0.34, 34.87], [4.94, 1.16, 33.0], [5.0, 3.49, 33.04], [0.11, 2.05, 29.99], [5.39, 0.39, 30.84], [5.62, 0.71, 53.35], [4.23, 4.05, 53.34], [0.48, 4.33, 52.13], [0.5, 6.67, 52.13], [3.82, 4.33, 50.22], [1.6, 3.55, 50.22], [0.49, 4.32, 48.3], [0.49, 6.67, 48.3], [3.82, 4.32, 46.39], [1.6, 3.54, 46.39], [0.49, 4.32, 44.46], [0.49, 6.67, 44.46], [3.82, 4.32, 42.54], [1.6, 3.54, 42.54], [0.49, 4.32, 40.61], [0.49, 6.67, 40.61], [3.82, 4.32, 38.69], [1.6, 3.54, 38.69], [0.49, 4.32, 36.76], [0.49, 6.67, 36.77], [3.83, 4.36, 34.87], [1.63, 3.57, 34.89], [0.58, 4.21, 32.9], [0.48, 6.63, 32.63], [3.96, 4.09, 31.08], [1.89, 2.66, 31.53], [1.19, 3.83, 53.35], [6.44, 7.18, 53.34]], "relaxed_positions_A": [[5.48, 0.03, 7.13], [5.48, 4.66, 7.13], [6.5, 7.04, 8.52], [3.09, 2.35, 8.26], [3.5, 4.66, 8.34], [3.5, 0.02, 8.34], [3.34, 7.03, 8.37], [6.56, 2.34, 8.57], [1.52, 9.28, 9.79], [1.51, 4.78, 9.79], [4.82, 0.14, 10.22], [4.82, 4.54, 10.22], [3.28, 7.03, 11.66], [0.23, 2.34, 11.7], [6.65, 4.68, 11.69], [6.65, 0.0, 11.69], [6.48, 7.03, 11.67], [3.29, 2.34, 11.73], [1.71, 9.22, 13.27], [1.71, 4.84, 13.27], [5.03, 0.16, 13.36], [5.03, 4.53, 13.36], [0.0, 7.03, 14.96], [3.11, 2.34, 14.97], [3.33, 4.69, 14.98], [3.33, 0.0, 14.98], [3.54, 7.03, 14.98], [6.65, 2.34, 14.99], [1.62, 9.22, 16.59], [1.62, 4.84, 16.59], [4.95, 0.16, 16.68], [4.95, 4.53, 16.68], [3.32, 7.03, 18.28], [0.22, 2.34, 18.29], [0.0, 4.69, 18.29], [0.0, 0.0, 18.29], [6.43, 7.03, 18.3], [3.33, 2.34, 18.31], [1.71, 9.22, 19.91], [1.71, 4.84, 19.91], [5.03, 0.16, 19.99], [5.03, 4.53, 19.99], [0.0, 7.03, 21.59], [3.11, 2.34, 21.61], [3.33, 4.69, 21.61], [3.33, 0.0, 21.61], [3.54, 7.03, 21.61], [6.65, 2.34, 21.62], [1.62, 9.22, 23.22], [1.62, 4.84, 23.22], [4.95, 0.16, 23.31], [4.95, 4.53, 23.31], [3.34, 7.04, 24.88], [0.14, 2.33, 24.8], [6.65, 4.69, 24.9], [6.65, 9.38, 24.93], [6.48, 7.04, 24.96], [3.36, 2.33, 24.86], [1.81, 0.02, 26.53], [1.87, 4.65, 26.37], [5.1, 0.15, 26.79], [5.11, 4.55, 26.72], [0.1, 7.14, 28.23], [3.57, 2.36, 28.67], [3.27, 4.67, 28.05], [3.29, 9.35, 28.16], [3.61, 6.97, 28.09], [0.31, 2.46, 27.81], [2.03, 8.94, 30.03], [1.43, 4.9, 29.63], [2.7, 7.48, 52.18], [2.72, 0.44, 52.18], [6.03, 7.47, 50.27], [3.82, 6.69, 50.27], [2.71, 7.47, 48.35], [2.71, 0.44, 48.35], [6.03, 7.46, 46.43], [3.82, 6.69, 46.43], [2.71, 7.46, 44.51], [2.71, 0.44, 44.51], [6.03, 7.46, 42.59], [3.82, 6.69, 42.59], [2.71, 7.46, 40.66], [2.71, 0.44, 40.66], [6.03, 7.46, 38.74], [3.82, 6.69, 38.74], [2.71, 7.46, 36.81], [2.71, 0.44, 36.81], [6.06, 7.38, 34.77], [3.79, 6.75, 34.84], [2.68, 7.55, 32.86], [2.67, 0.68, 32.99], [5.89, 7.39, 30.58], [3.7, 6.49, 31.01], [3.41, 6.98, 53.4], [2.01, 0.95, 53.39], [4.92, 1.23, 52.18], [4.93, 3.57, 52.18], [1.6, 1.22, 50.27], [6.04, 0.44, 50.27], [4.93, 1.22, 48.35], [4.93, 3.56, 48.35], [1.6, 1.21, 46.43], [6.03, 0.44, 46.43], [4.92, 1.21, 44.51], [4.92, 3.56, 44.51], [1.6, 1.21, 42.59], [6.03, 0.44, 42.59], [4.92, 1.21, 40.66], [4.92, 3.56, 40.66], [1.6, 1.21, 38.74], [6.03, 0.44, 38.74], [4.92, 1.21, 36.81], [4.92, 3.56, 36.81], [1.56, 1.24, 34.95], [6.04, 0.36, 34.92], [4.96, 1.16, 33.03], [5.0, 3.49, 33.08], [0.14, 2.0, 29.98], [5.35, 0.37, 30.85], [5.62, 0.73, 53.4], [4.23, 4.07, 53.39], [0.48, 4.35, 52.18], [0.5, 6.69, 52.18], [3.82, 4.35, 50.27], [1.6, 3.57, 50.27], [0.49, 4.34, 48.35], [0.49, 6.69, 48.35], [3.82, 4.34, 46.43], [1.6, 3.56, 46.43], [0.49, 4.34, 44.51], [0.49, 6.69, 44.51], [3.82, 4.34, 42.59], [1.6, 3.56, 42.59], [0.49, 4.34, 40.66], [0.49, 6.69, 40.66], [3.82, 4.34, 38.74], [1.6, 3.56, 38.74], [0.49, 4.34, 36.81], [0.49, 6.69, 36.81], [3.84, 4.38, 34.9], [1.63, 3.58, 34.94], [0.58, 4.22, 32.94], [0.48, 6.65, 32.66], [3.99, 4.06, 31.09], [1.9, 2.65, 31.58], [1.19, 3.85, 53.4], [6.44, 7.2, 53.39]], "largest_force_eV_per_A": 0.015}, "notes_on_the_results": {"warnings": ["Ca₃SiO's bare levels, and so the dipole, are those of its partly filled plane, and may be far from a real surface's. So may the line-up, where the crystals hardly bond.", "Alone, the slab of Si has states deep in its gap, as a face that isn't fully reconstructed does. Its bare levels, the dipole and the work may therefore be far from a real surface's, and so may the line-up where the crystals hardly bond.", "The joined cell has rearranged, moving an atom of Si in Si by 2.0 Å, and another search could end elsewhere."]}, "run_times": ["structure search with the learned potential PET-MAD and D3 (148 atoms): 346 s on 16 vCPUs (Intel Xeon).", "r²SCAN+rVV10 potentials and edges of a bulk crystal in our DFT code, 2 runs (2 to 20 atoms): 5 to 6 s each on 16 vCPUs (AMD EPYC, Intel Xeon).", "HSE06 band edges of a bulk crystal in our DFT code (20 atoms): 9 s on 60 vCPUs (AMD EPYC).", "HSE06 band edges of a bulk crystal in our DFT code (2 atoms): 6 s on 16 vCPUs (Intel Xeon).", "r²SCAN+rVV10 relaxation of a slab in our DFT code, 4 runs (78 to 148 atoms): 80 to 1,162 s each on 16 vCPUs (AMD EPYC, Intel Xeon).", "r²SCAN+rVV10 single point of a slab in our DFT code, 4 runs (78 to 148 atoms): 25 to 170 s each on 16 vCPUs (AMD EPYC).", "r²SCAN+rVV10 relaxation of a slab in our DFT code, 3 runs (70 atoms): 173 to 283 s each on 16 vCPUs (AMD EPYC, Intel Xeon).", "r²SCAN+rVV10 single point of a slab in our DFT code, 3 runs (70 atoms): 109 to 162 s each on 16 vCPUs (AMD EPYC, Intel Xeon)."]}